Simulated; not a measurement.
{"material": "amorphous Al₅₄Si₄₆ oxynitride with 5% N", "family": "silicate, aluminate and oxynitride glasses", "design": {"Al": 54, "Mg": 0, "Sr": 0, "La": 0, "Y": 0, "Sc": 0, "Ta": 0, "Ti": 0, "nitrogen": 5}, "nominal_atomic_percent": {"Al": 20.09, "Si": 17.11, "O": 59.66, "N": 3.14}, "method": "One small cell of this glass, which a learned potential quenched from the melt. r²SCAN in the DFT code relaxed the atoms without spin, in a cell whose volume the potential had set, and HSE06 was run on the result. A gap lies between a cell's highest filled and lowest empty levels at Γ, so tail and defect states count. The formation energy is from the elements' crystals and O₂ and N₂ molecules, with no correction. The quench is many orders of magnitude faster than any real melt's, and the glass has no hydrogen or pores, so a deposited film may be denser or lighter. This composition may crystallise, unmix or lose nitrogen when it is really melted.", "check_against_measurements": "None of these values has been checked against measurements.", "atoms_in_the_cell": {"Al": 17, "N": 3, "O": 49, "Si": 14}, "shows_crystalline_order": false, "formation_energy_ev_per_atom": -2.909, "r2scan_gap_ev": 3.802, "hse06_gap_ev": 4.751, "relaxation": {"converged": true, "steps": 8, "energy_change_ev": -0.082, "largest_force_left_ev_per_angstrom": 0.017}, "structure_from_the_learned_potential": {"cubic_cell_side_angstrom": 10.24, "positions_angstrom": {"Al": [[1.817, 8.14, 7.603], [4.347, 9.028, 6.722], [5.244, 6.918, 4.728], [1.701, 0.891, 7.597], [3.253, 6.699, 2.465], [1.694, 9.662, 2.574], [1.531, 5.215, 8.233], [5.25, 9.469, 0.08], [7.966, 9.036, 0.777], [9.174, 6.895, 7.954], [1.571, 9.783, 5.252], [9.023, 1.004, 6.061], [6.289, 10.027, 5.245], [2.752, 4.514, 0.366], [8.696, 4.06, 6.759], [0.681, 5.141, 2.63], [2.162, 6.386, 5.401]], "N": [[3.526, 7.528, 7.368], [8.071, 10.186, 4.925], [2.106, 4.92, 6.52]], "O": [[2.368, 8.132, 2.325], [4.573, 3.752, 6.899], [5.146, 0.998, 4.8], [1.199, 4.04, 9.748], [8.252, 0.767, 7.621], [0.375, 9.605, 3.843], [8.544, 9.38, 2.345], [7.11, 4.067, 7.317], [5.15, 8.616, 5.185], [3.137, 2.739, 4.926], [8.731, 5.931, 9.304], [2.893, 10.075, 6.603], [9.444, 9.336, 10.065], [2.397, 2.448, 7.489], [7.456, 4.645, 1.043], [4.401, 0.695, 0.24], [0.717, 6.841, 8.174], [7.5, 7.191, 0.97], [2.96, 5.771, 9.346], [5.417, 5.764, 8.472], [2.287, 5.275, 1.902], [8.218, 8.305, 7.687], [5.983, 9.783, 7.146], [3.929, 3.317, 0.413], [8.555, 4.964, 4.148], [4.744, 6.523, 1.565], [6.346, 2.268, 0.912], [6.003, 8.942, 1.581], [9.761, 5.84, 1.551], [6.921, 9.65, 9.598], [0.507, 0.597, 6.268], [9.184, 5.838, 6.413], [3.544, 6.484, 4.242], [1.445, 8.046, 5.831], [8.906, 7.678, 4.424], [4.56, 8.054, 9.642], [9.835, 3.602, 7.971], [0.554, 1.432, 9.158], [9.009, 2.741, 0.241], [0.269, 3.54, 3.199], [8.984, 2.787, 5.421], [1.279, 0.191, 1.094], [0.699, 6.025, 4.243], [5.845, 5.848, 5.891], [1.473, 9.553, 8.674], [2.63, 0.324, 3.904], [8.07, 2.718, 2.784], [6.397, 6.995, 3.443], [4.199, 1.98, 2.578]], "Si": [[3.037, 3.482, 6.415], [7.702, 3.057, 1.219], [4.179, 6.783, 8.736], [4.707, 2.068, 1.026], [0.558, 10.155, 9.948], [6.08, 7.338, 1.932], [10.198, 2.964, 9.39], [9.056, 3.411, 3.854], [3.824, 1.52, 4.074], [9.372, 6.217, 4.797], [7.426, 9.68, 8.009], [8.969, 9.226, 3.865], [8.46, 5.852, 0.627], [5.733, 4.848, 7.128]]}}, "structure_relaxed_by_dft": {"cubic_cell_side_angstrom": 10.24, "positions_angstrom": {"Al": [[1.85, 8.185, 7.591], [4.358, 8.996, 6.712], [5.264, 6.911, 4.716], [1.716, 0.893, 7.617], [3.243, 6.7, 2.467], [1.698, 9.668, 2.581], [1.572, 5.27, 8.226], [5.242, 9.473, 0.074], [7.952, 9.039, 0.775], [9.187, 6.904, 7.966], [1.568, 9.787, 5.258], [9.019, 0.993, 6.066], [6.283, 10.029, 5.233], [2.749, 4.516, 0.367], [8.679, 4.05, 6.745], [0.671, 5.129, 2.634], [2.182, 6.392, 5.413]], "N": [[3.527, 7.483, 7.336], [8.073, 10.183, 4.916], [2.097, 4.908, 6.518]], "O": [[2.373, 8.141, 2.322], [4.564, 3.784, 6.862], [5.138, 1.015, 4.843], [1.184, 4.07, 9.709], [8.247, 0.768, 7.62], [0.373, 9.601, 3.853], [8.553, 9.317, 2.347], [7.1, 4.046, 7.311], [5.137, 8.623, 5.15], [3.117, 2.739, 4.922], [8.745, 5.918, 9.307], [2.872, 10.02, 6.637], [9.433, 9.363, 10.07], [2.441, 2.431, 7.499], [7.422, 4.653, 1.04], [4.386, 0.697, 0.228], [0.736, 6.882, 8.177], [7.486, 7.188, 0.945], [2.98, 5.776, 9.348], [5.434, 5.765, 8.466], [2.271, 5.278, 1.9], [8.235, 8.311, 7.694], [5.991, 9.755, 7.142], [3.929, 3.317, 0.41], [8.555, 4.961, 4.177], [4.726, 6.532, 1.555], [6.351, 2.252, 0.907], [6.005, 8.946, 1.575], [9.741, 5.825, 1.56], [6.915, 9.655, 9.596], [0.511, 0.603, 6.286], [9.19, 5.831, 6.433], [3.555, 6.475, 4.239], [1.433, 8.047, 5.824], [8.905, 7.67, 4.455], [4.573, 8.07, 9.609], [9.788, 3.524, 7.946], [0.556, 1.446, 9.173], [9.024, 2.786, 0.272], [0.259, 3.524, 3.189], [8.97, 2.773, 5.407], [1.28, 0.211, 1.111], [0.7, 6.018, 4.244], [5.886, 5.883, 5.902], [1.477, 9.572, 8.701], [2.642, 0.309, 3.924], [8.044, 2.732, 2.791], [6.406, 7.009, 3.418], [4.219, 1.947, 2.58]], "Si": [[3.035, 3.475, 6.411], [7.693, 3.074, 1.228], [4.204, 6.783, 8.72], [4.706, 2.062, 1.026], [0.555, 10.172, 9.969], [6.07, 7.338, 1.913], [10.183, 2.973, 9.385], [9.045, 3.42, 3.851], [3.825, 1.526, 4.091], [9.38, 6.214, 4.816], [7.428, 9.677, 8.01], [8.972, 9.213, 3.868], [8.44, 5.846, 0.629], [5.737, 4.859, 7.118]]}}, "run_times": ["a learned potential's quench at 7 K/ps in LAMMPS, 4 melts to a run, 4 runs (398 to 403 atoms): 3,898 to 4,359 s each on 4 vCPUs (AMD EPYC).", "a learned potential's quench of 6 small cells in LAMMPS (78 atoms): 241 s on 4 vCPUs (AMD EPYC).", "r²SCAN relaxation, 6 runs (78 to 83 atoms): 22 to 132 s each on 16 vCPUs (AMD EPYC).", "r²SCAN single point, 6 runs (78 to 83 atoms): 7 to 15 s each on 16 vCPUs (AMD EPYC, Intel Xeon).", "HSE06 single point, 6 runs (78 to 83 atoms): 13 to 27 s each on 16 vCPUs (AMD EPYC)."]}